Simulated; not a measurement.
{"series": "Thermal ALD on Rh(100) with B2H6", "what_changes": "the metal's precursor", "about": "These values are gathered from the members' own records, and the series may have further members that aren't given here. A pair of members is compared in the methods that have both. The methods disagree on it if two put it in opposite orders, each by more than any stated margin, and it's otherwise too close to tell if one is within that margin. Signs are counted likewise. A percentage is null where the mean size is within the margin. Agreement between methods doesn't show that they're right.", "quantities": [{"quantity": "the lowest temperature at which the film grows, limited or not, in K", "methods_and_checks": ["Our own mean-field simulations of thermal ALD on one face of the film, every 25 °C from 50 to 650 °C, with rate constants from plane-wave DFT: rev-vdW-DF2's structures and vibrations, and each functional's single points. Doses are 10 Pa of the precursor for 2 s and 100 Pa of each co-reactant for 10 s. optB88-vdW is close kin to rev-vdW-DF2, and RPBE has no dispersion, which can give a molecule a false barrier to landing. The model has only the film's own surface and buries free carbon only where a quantity says so, so it can miss the decomposition that ends a real window. It assumes that by-products never return, so that an uphill cycle can run, that a dose of Si or B limits itself, and that just one layer of a compound film can react in a cycle, and mixes freely. It also assumes that H and a co-reactant's own species don't crowd the precursor's, though in DFT's layers they do. Many windows rest on that, so a note gives rev-vdW-DF2's value with shared crowding where it differs. Each cycle has its own list of steps, whose choice can change a carbon-bearing precursor's growth hundreds of times, and decide whether there is any. A full layer can jam, since a step's products need their whole size in it, which can give a false lack of growth. Growth can be very sensitive to those sizes: making one residue 7% smaller cut one cycle's a hundredfold, and giving fragments that differ only in H their own sizes, in place of one, moved some onsets by over 200 K, in several functionals alike. Growth counts as the film's where it's near its composition, the precursor doesn't go on depositing with its residues, and no one foreign solid stays favoured, with over one atom a nm² of its foreign elements on the face, through all the doses (in unlimited growth, the precursor's) of the last cycle, or of most of the last ones where they swing. One usually is after some dose, so a real film may be impure. Growth doesn't count as self-limited where a longer dose of the precursor, or of a co-reactant with Al or Zn, was found to raise the deposit steeply, to several layers. All four functionals put every checked deposition from a halide, a carbonyl or RuO4 too far uphill, by about half of its enthalpy's mean size, so a lack of growth, or etching, may be false even where they agree. This model missed our pass mark against published processes (70% of each outcome right, and temperatures within 50 K, better than guessing their median and 75% in order). So did an earlier version, whose cases guided its changes. It ran at its own doses, on flat faces, and is fitted to no case, but wasn't built blind to any. Growth counted, self-limited or not, at any temperature that the paper tried, unless one foreign solid stayed favoured. The figures are rev-vdW-DF2's. Its new cases are too few for a pass. Of 6 processes that grew the metal, it grew it in 3, but all of those are just old cases with one more dose. In 6 that grew an oxide or a nitride, it grew no metal, but nothing else either. For 7 precursors, its temperatures of decomposition were a mean 219 K from the published ones (42% of the absolute temperature; +162 K with its sign), or 120 K (23%; +40 K) if their carbon can become graphite, against 85 K for guessing their median. Many of the published ones are only upper bounds, and one is disputed. On the old cases, which are no test of the changes, it grew the metal in 19 of the 24 that did (RPBE in 4, and rev-vdW-DF2 in 2 if every adsorbate crowds every other), and wrongly in 3 of the 11 that didn't. It was off by 78 K (16%; +58 K) in 18 lowest reported temperatures of growth, against 47 K for guessing, and by 267 K (50%; +255 K) in 8 of decomposition, or 126 K (24%; +37 K) with graphite, against 86 K. Temperatures outside 50 to 650 °C count as those ends, and without graphite 9 of the 15 precursors didn't decompose below 650 °C. Most of the processes that grew the metal burn the ligands of Ru, Rh or Ir, and none confirms the model's growth from a chloride, or of a silicide or an aluminide. The model also missed our pass mark on published processes for Co, Cu, Ni, Pt, W and four nitrides, with no silicide or aluminide among them. They were listed beforehand, but the model was then changed after runs on closely related cycles, and a few weren't calculated. In rev-vdW-DF2 it grew the metal in 13 of 15 that did (7 if every adsorbate crowds every other, and 4 in RPBE), though two of those were only a Cu precursor's own decomposition. The count stayed at 13 until more of nitrogen's steps were added, which made it 14, but that came after these results had been seen, so the gain is no test. It grew the metal in just 2 of 12 more that had been set aside as poorer tests. It grew a conducting nitride in 2 of 10 that did, and only from 450 °C. Of 28 that gave an oxide, another nitride or nothing, it wrongly grew the conductor in 11 (4 with that crowding), and nothing in 14. With O₂ or O₃ as the only co-reactant, all 12 processes of Co, Cu, Ni and W really gave oxides, but it gave the metal in 7. It was off by a mean 122 K (23% of the absolute temperature; +89 K with its sign) in 11 lowest reported temperatures of growth, most of all on the nitrides, against 79 K for guessing their median. In 11 temperatures of decomposition, many only bounds and none on Cu or Ni, it was off by 264 K (51%; +264 K), or 135 K (26%; +84 K) with graphite, against 66 K. Those figures count as 650 °C the 2 that didn't grow below that, and the 7 that didn't decompose (1 with graphite)."], "members": [{"member": "Rh(C2H4)2(acac)", "note": "None up to 923 K in rev-vdW-DF2, r²SCAN+rVV10, optB88-vdW and RPBE. The precursor's carbon has no sink in the model's main runs, so any that stays shuts the face, and limits the growth by assumption. A lack of deposition by the precursor alone, or a window's upper end, is therefore no sign that it's stable. In the other limit, if its carbon can also become graphite with no barrier, which may be too easy, the precursor alone first goes on depositing at 175 °C in rev-vdW-DF2. Only bare C atoms and chains become graphite, so any other fragments can jam the face, and delay that by over 100 K. Near or below the simulated amounts of B*, DFT's layers rebuild the face or react, so their saturation is unsure, and a real face may go on reacting."}, {"member": "Rh(acac)(CO)2", "note": "None up to 923 K in rev-vdW-DF2, r²SCAN+rVV10, optB88-vdW and RPBE. The precursor's carbon has no sink in the model's main runs, so any that stays shuts the face, and limits the growth by assumption. A lack of deposition by the precursor alone, or a window's upper end, is therefore no sign that it's stable. In the other limit, if its carbon can also become graphite with no barrier, which may be too easy, the precursor alone first goes on depositing at 125 °C in rev-vdW-DF2. Only bare C atoms and chains become graphite, so any other fragments can jam the face, and delay that by over 100 K. Near or below the simulated amounts of B* and C*, DFT's layers rebuild the face or react, so their saturation is unsure, and a real face may go on reacting."}, {"member": "Rh(acac)(cod)", "note": "None up to 923 K in rev-vdW-DF2, r²SCAN+rVV10, optB88-vdW and RPBE. The precursor's carbon has no sink in the model's main runs, so any that stays shuts the face, and limits the growth by assumption. A lack of deposition by the precursor alone, or a window's upper end, is therefore no sign that it's stable. In the other limit, if its carbon can also become graphite with no barrier, which may be too easy, the precursor alone first goes on depositing at 275 °C in rev-vdW-DF2. Only bare C atoms and chains become graphite, so any other fragments can jam the face, and delay that by over 100 K. Near or below the simulated amounts of B* and C*, DFT's layers rebuild the face or react, so their saturation is unsure, and a real face may go on reacting."}, {"member": "Rh(acac)3", "note": "None up to 923 K in rev-vdW-DF2, r²SCAN+rVV10, optB88-vdW and RPBE. The precursor's carbon has no sink in the model's main runs, so any that stays shuts the face, and limits the growth by assumption. A lack of deposition by the precursor alone, or a window's upper end, is therefore no sign that it's stable. In the other limit, if its carbon can also become graphite with no barrier, which may be too easy, the precursor alone first goes on depositing at 225 °C in rev-vdW-DF2. Only bare C atoms and chains become graphite, so any other fragments can jam the face, and delay that by over 100 K. Near or below the simulated amounts of B*, DFT's layers rebuild the face or react, so their saturation is unsure, and a real face may go on reacting."}, {"member": "Rh(hfac)(CO)2", "note": "None up to 923 K in rev-vdW-DF2, r²SCAN+rVV10, optB88-vdW and RPBE. The precursor's carbon has no sink in the model's main runs, so any that stays shuts the face, and limits the growth by assumption. A lack of deposition by the precursor alone, or a window's upper end, is therefore no sign that it's stable. In the other limit, if its carbon can also become graphite with no barrier, which may be too easy, the precursor alone still stops up to 650 °C in rev-vdW-DF2. Other residues, or fragments that don't reach bare C, can still shut the face, so that is no sign of stability either. Near or below the simulated amounts of B*, DFT's layers rebuild the face or react, so their saturation is unsure, and a real face may go on reacting."}, {"member": "[RhCl(CO)2]2", "note": "Perhaps lower in RPBE. With shared crowding, none. The cycles already deposit from 348 K in rev-vdW-DF2 (solid Rh5B4), 348 K in r²SCAN+rVV10 (solid RhB) and 323 K in optB88-vdW (solid RhB), and only the favouring of that solid keeps this from counting. How much of it would form wasn't calculated. At 100 °C rev-vdW-DF2 favours solid RhB after B2H6, by 0.70 eV an atom. The model keeps such atoms on top, for another dose to remove, so a real film may be less pure, or that solid. The precursor's carbon has no sink in the model's main runs, so any that stays shuts the face, and limits the growth by assumption. A lack of deposition by the precursor alone, or a window's upper end, is therefore no sign that it's stable. In the other limit, if its carbon can also become graphite with no barrier, which may be too easy, the precursor alone first goes on depositing at 200 °C in rev-vdW-DF2. Only bare C atoms and chains become graphite, so any other fragments can jam the face, and delay that by over 100 K. RhCl3 (which is assumed to be as volatile as RhI3) leaves as fast as its vapour pressure in the model allows at 475 to 575 °C in rev-vdW-DF2; 550 to 650 °C in r²SCAN+rVV10; 525 to 650 °C in optB88-vdW. That rate is an upper bound, and the pressure can be several powers of ten off, so any etching, onset or end of growth there is unsure. At 125 to 200 °C in rev-vdW-DF2; 150 to 275 °C in r²SCAN+rVV10; 125 to 200 °C in optB88-vdW; 100 to 175 °C in RPBE growth counts as unlimited only because it's over 30 atoms a nm². It may be saturated, since one layer of Si or B can reduce about 70. Near or below the simulated amounts of B*, DFT's layers rebuild the face or react, so their saturation is unsure, and a real face may go on reacting.", "rev-vdW-DF2": 373.0, "r²SCAN+rVV10": 423.0, "optB88-vdW": 373.0, "RPBE": 323.0}, {"member": "[RhCl(PF3)2]2", "note": "Perhaps lower in optB88-vdW. With shared crowding, none. The cycles already deposit from 323 K in rev-vdW-DF2 (solid Rh5B4), 323 K in r²SCAN+rVV10 (solid Rh5B4) and 323 K in RPBE (solid Rh5B4), and only the favouring of that solid keeps this from counting. How much of it would form wasn't calculated. At 100 °C rev-vdW-DF2 favours solid RhB after B2H6, by 0.66 eV an atom. The model keeps such atoms on top, for another dose to remove, so a real film may be less pure, or that solid. At 125 to 375 °C in rev-vdW-DF2; 150 to 400 °C in r²SCAN+rVV10; 75 to 375 °C in optB88-vdW; 125 to 350 °C in RPBE growth counts as unlimited only because it's over 30 atoms a nm². It may be saturated, since one layer of Si or B can reduce about 70. Near or below the simulated amounts of B*, DFT's layers rebuild the face or react, so their saturation is unsure, and a real face may go on reacting.", "rev-vdW-DF2": 348.0, "r²SCAN+rVV10": 398.0, "optB88-vdW": 323.0, "RPBE": 373.0}], "agreement": {"margin": 25.0, "all methods but RPBE": {"on_each_member's_sign": {"agree": 2, "disagree": 0}, "on_each_pair's_order": {"agree": 0, "disagree": 0, "too_close_to_tell": 1}}, "all methods": {"on_each_member's_sign": {"agree": 2, "disagree": 0}, "on_each_pair's_order": {"agree": 0, "disagree": 1}}, "r²SCAN+rVV10 against rev-vdW-DF2": {"on_each_member's_sign": {"agree": 2, "disagree": 0}, "on_each_pair's_order": {"agree": 0, "disagree": 0, "too_close_to_tell": 1}, "mean_difference": 50.0, "mean_absolute_difference_as_percent_of_the_mean_size": 13.9, "mean_absolute_difference_in_changes_between_members_as_percent_of_their_mean_size": null}, "optB88-vdW against rev-vdW-DF2": {"on_each_member's_sign": {"agree": 2, "disagree": 0}, "on_each_pair's_order": {"agree": 0, "disagree": 0, "too_close_to_tell": 1}, "mean_difference": -12.5, "mean_absolute_difference_as_percent_of_the_mean_size": 3.5, "mean_absolute_difference_in_changes_between_members_as_percent_of_their_mean_size": null}, "RPBE against rev-vdW-DF2": {"on_each_member's_sign": {"agree": 2, "disagree": 0}, "on_each_pair's_order": {"agree": 0, "disagree": 0, "too_close_to_tell": 1}, "mean_difference": -12.5, "mean_absolute_difference_as_percent_of_the_mean_size": 10.4, "mean_absolute_difference_in_changes_between_members_as_percent_of_their_mean_size": null}}}, {"quantity": "the lowest temperature at which the precursor by itself goes on depositing its metal, or a carbide, nitride, oxide or phosphide of it, in K", "methods_and_checks": ["Our own mean-field simulations of thermal ALD on one face of the film, every 25 °C from 50 to 650 °C, with rate constants from plane-wave DFT: rev-vdW-DF2's structures and vibrations, and each functional's single points. Doses are 10 Pa of the precursor for 2 s and 100 Pa of each co-reactant for 10 s. optB88-vdW is close kin to rev-vdW-DF2, and RPBE has no dispersion, which can give a molecule a false barrier to landing. The model has only the film's own surface and buries free carbon only where a quantity says so, so it can miss the decomposition that ends a real window. It assumes that by-products never return, so that an uphill cycle can run, that a dose of Si or B limits itself, and that just one layer of a compound film can react in a cycle, and mixes freely. It also assumes that H and a co-reactant's own species don't crowd the precursor's, though in DFT's layers they do. Many windows rest on that, so a note gives rev-vdW-DF2's value with shared crowding where it differs. Each cycle has its own list of steps, whose choice can change a carbon-bearing precursor's growth hundreds of times, and decide whether there is any. A full layer can jam, since a step's products need their whole size in it, which can give a false lack of growth. Growth can be very sensitive to those sizes: making one residue 7% smaller cut one cycle's a hundredfold, and giving fragments that differ only in H their own sizes, in place of one, moved some onsets by over 200 K, in several functionals alike. Growth counts as the film's where it's near its composition, the precursor doesn't go on depositing with its residues, and no one foreign solid stays favoured, with over one atom a nm² of its foreign elements on the face, through all the doses (in unlimited growth, the precursor's) of the last cycle, or of most of the last ones where they swing. One usually is after some dose, so a real film may be impure. Growth doesn't count as self-limited where a longer dose of the precursor, or of a co-reactant with Al or Zn, was found to raise the deposit steeply, to several layers. All four functionals put every checked deposition from a halide, a carbonyl or RuO4 too far uphill, by about half of its enthalpy's mean size, so a lack of growth, or etching, may be false even where they agree. This model missed our pass mark against published processes (70% of each outcome right, and temperatures within 50 K, better than guessing their median and 75% in order). So did an earlier version, whose cases guided its changes. It ran at its own doses, on flat faces, and is fitted to no case, but wasn't built blind to any. Growth counted, self-limited or not, at any temperature that the paper tried, unless one foreign solid stayed favoured. The figures are rev-vdW-DF2's. Its new cases are too few for a pass. Of 6 processes that grew the metal, it grew it in 3, but all of those are just old cases with one more dose. In 6 that grew an oxide or a nitride, it grew no metal, but nothing else either. For 7 precursors, its temperatures of decomposition were a mean 219 K from the published ones (42% of the absolute temperature; +162 K with its sign), or 120 K (23%; +40 K) if their carbon can become graphite, against 85 K for guessing their median. Many of the published ones are only upper bounds, and one is disputed. On the old cases, which are no test of the changes, it grew the metal in 19 of the 24 that did (RPBE in 4, and rev-vdW-DF2 in 2 if every adsorbate crowds every other), and wrongly in 3 of the 11 that didn't. It was off by 78 K (16%; +58 K) in 18 lowest reported temperatures of growth, against 47 K for guessing, and by 267 K (50%; +255 K) in 8 of decomposition, or 126 K (24%; +37 K) with graphite, against 86 K. Temperatures outside 50 to 650 °C count as those ends, and without graphite 9 of the 15 precursors didn't decompose below 650 °C. Most of the processes that grew the metal burn the ligands of Ru, Rh or Ir, and none confirms the model's growth from a chloride, or of a silicide or an aluminide. The model also missed our pass mark on published processes for Co, Cu, Ni, Pt, W and four nitrides, with no silicide or aluminide among them. They were listed beforehand, but the model was then changed after runs on closely related cycles, and a few weren't calculated. In rev-vdW-DF2 it grew the metal in 13 of 15 that did (7 if every adsorbate crowds every other, and 4 in RPBE), though two of those were only a Cu precursor's own decomposition. The count stayed at 13 until more of nitrogen's steps were added, which made it 14, but that came after these results had been seen, so the gain is no test. It grew the metal in just 2 of 12 more that had been set aside as poorer tests. It grew a conducting nitride in 2 of 10 that did, and only from 450 °C. Of 28 that gave an oxide, another nitride or nothing, it wrongly grew the conductor in 11 (4 with that crowding), and nothing in 14. With O₂ or O₃ as the only co-reactant, all 12 processes of Co, Cu, Ni and W really gave oxides, but it gave the metal in 7. It was off by a mean 122 K (23% of the absolute temperature; +89 K with its sign) in 11 lowest reported temperatures of growth, most of all on the nitrides, against 79 K for guessing their median. In 11 temperatures of decomposition, many only bounds and none on Cu or Ni, it was off by 264 K (51%; +264 K), or 135 K (26%; +84 K) with graphite, against 66 K. Those figures count as 650 °C the 2 that didn't grow below that, and the 7 that didn't decompose (1 with graphite)."], "members": [{"member": "Rh(C2H4)2(acac)", "note": "No temperature can be given in rev-vdW-DF2, r²SCAN+rVV10, optB88-vdW and RPBE. The precursor's carbon has no sink in the model's main runs, so any that stays shuts the face, and limits the growth by assumption. A lack of deposition by the precursor alone, or a window's upper end, is therefore no sign that it's stable. In the other limit, if its carbon can also become graphite with no barrier, which may be too easy, the precursor alone first goes on depositing at 175 °C in rev-vdW-DF2. Only bare C atoms and chains become graphite, so any other fragments can jam the face, and delay that by over 100 K."}, {"member": "Rh(acac)(CO)2", "note": "No temperature can be given in rev-vdW-DF2, r²SCAN+rVV10, optB88-vdW and RPBE. The precursor's carbon has no sink in the model's main runs, so any that stays shuts the face, and limits the growth by assumption. A lack of deposition by the precursor alone, or a window's upper end, is therefore no sign that it's stable. In the other limit, if its carbon can also become graphite with no barrier, which may be too easy, the precursor alone first goes on depositing at 125 °C in rev-vdW-DF2. Only bare C atoms and chains become graphite, so any other fragments can jam the face, and delay that by over 100 K. Near or below the simulated amounts of C*, DFT's layers rebuild the face or react, so their saturation is unsure, and a real face may go on reacting."}, {"member": "Rh(acac)(cod)", "note": "No temperature can be given in rev-vdW-DF2, r²SCAN+rVV10, optB88-vdW and RPBE. The precursor's carbon has no sink in the model's main runs, so any that stays shuts the face, and limits the growth by assumption. A lack of deposition by the precursor alone, or a window's upper end, is therefore no sign that it's stable. In the other limit, if its carbon can also become graphite with no barrier, which may be too easy, the precursor alone first goes on depositing at 275 °C in rev-vdW-DF2. Only bare C atoms and chains become graphite, so any other fragments can jam the face, and delay that by over 100 K. Near or below the simulated amounts of C*, DFT's layers rebuild the face or react, so their saturation is unsure, and a real face may go on reacting."}, {"member": "Rh(acac)3", "note": "No temperature can be given in rev-vdW-DF2, r²SCAN+rVV10, optB88-vdW and RPBE. The precursor's carbon has no sink in the model's main runs, so any that stays shuts the face, and limits the growth by assumption. A lack of deposition by the precursor alone, or a window's upper end, is therefore no sign that it's stable. In the other limit, if its carbon can also become graphite with no barrier, which may be too easy, the precursor alone first goes on depositing at 225 °C in rev-vdW-DF2. Only bare C atoms and chains become graphite, so any other fragments can jam the face, and delay that by over 100 K."}, {"member": "Rh(hfac)(CO)2", "note": "No temperature can be given in rev-vdW-DF2, r²SCAN+rVV10, optB88-vdW and RPBE. The precursor's carbon has no sink in the model's main runs, so any that stays shuts the face, and limits the growth by assumption. A lack of deposition by the precursor alone, or a window's upper end, is therefore no sign that it's stable. In the other limit, if its carbon can also become graphite with no barrier, which may be too easy, the precursor alone still stops up to 650 °C in rev-vdW-DF2. Other residues, or fragments that don't reach bare C, can still shut the face, so that is no sign of stability either."}, {"member": "[RhCl(CO)2]2", "note": "The precursor's carbon has no sink in the model's main runs, so any that stays shuts the face, and limits the growth by assumption. A lack of deposition by the precursor alone, or a window's upper end, is therefore no sign that it's stable. In the other limit, if its carbon can also become graphite with no barrier, which may be too easy, the precursor alone first goes on depositing at 200 °C in rev-vdW-DF2. Only bare C atoms and chains become graphite, so any other fragments can jam the face, and delay that by over 100 K. RhCl3 (which is assumed to be as volatile as RhI3) leaves as fast as its vapour pressure in the model allows at 475 to 575 °C in rev-vdW-DF2; 550 to 650 °C in r²SCAN+rVV10; 525 to 650 °C in optB88-vdW. That rate is an upper bound, and the pressure can be several powers of ten off, so any etching, onset or end of growth there is unsure.", "rev-vdW-DF2": 473.0, "r²SCAN+rVV10": 548.0, "optB88-vdW": 473.0, "RPBE": 448.0}, {"member": "[RhCl(PF3)2]2", "rev-vdW-DF2": 623.0, "r²SCAN+rVV10": 698.0, "optB88-vdW": 648.0, "RPBE": 598.0}], "agreement": {"margin": 25.0, "all methods but RPBE": {"on_each_member's_sign": {"agree": 2, "disagree": 0}, "on_each_pair's_order": {"agree": 1, "disagree": 0}}, "all methods": {"on_each_member's_sign": {"agree": 2, "disagree": 0}, "on_each_pair's_order": {"agree": 1, "disagree": 0}}, "r²SCAN+rVV10 against rev-vdW-DF2": {"on_each_member's_sign": {"agree": 2, "disagree": 0}, "on_each_pair's_order": {"agree": 1, "disagree": 0}, "mean_difference": 75.0, "mean_absolute_difference_as_percent_of_the_mean_size": 13.7, "mean_absolute_difference_in_changes_between_members_as_percent_of_their_mean_size": 0.0}, "optB88-vdW against rev-vdW-DF2": {"on_each_member's_sign": {"agree": 2, "disagree": 0}, "on_each_pair's_order": {"agree": 1, "disagree": 0}, "mean_difference": 12.5, "mean_absolute_difference_as_percent_of_the_mean_size": 2.3, "mean_absolute_difference_in_changes_between_members_as_percent_of_their_mean_size": 16.7}, "RPBE against rev-vdW-DF2": {"on_each_member's_sign": {"agree": 2, "disagree": 0}, "on_each_pair's_order": {"agree": 1, "disagree": 0}, "mean_difference": -25.0, "mean_absolute_difference_as_percent_of_the_mean_size": 4.6, "mean_absolute_difference_in_changes_between_members_as_percent_of_their_mean_size": 0.0}}}, {"quantity": "the lowest temperature at which one dose of the precursor by itself leaves a C atom a nm² in broken ligands, in K", "methods_and_checks": ["Our own mean-field simulations of thermal ALD on one face of the film, every 25 °C from 50 to 650 °C, with rate constants from plane-wave DFT: rev-vdW-DF2's structures and vibrations, and each functional's single points. Doses are 10 Pa of the precursor for 2 s and 100 Pa of each co-reactant for 10 s. optB88-vdW is close kin to rev-vdW-DF2, and RPBE has no dispersion, which can give a molecule a false barrier to landing. The model has only the film's own surface and buries free carbon only where a quantity says so, so it can miss the decomposition that ends a real window. It assumes that by-products never return, so that an uphill cycle can run, that a dose of Si or B limits itself, and that just one layer of a compound film can react in a cycle, and mixes freely. It also assumes that H and a co-reactant's own species don't crowd the precursor's, though in DFT's layers they do. Many windows rest on that, so a note gives rev-vdW-DF2's value with shared crowding where it differs. Each cycle has its own list of steps, whose choice can change a carbon-bearing precursor's growth hundreds of times, and decide whether there is any. A full layer can jam, since a step's products need their whole size in it, which can give a false lack of growth. Growth can be very sensitive to those sizes: making one residue 7% smaller cut one cycle's a hundredfold, and giving fragments that differ only in H their own sizes, in place of one, moved some onsets by over 200 K, in several functionals alike. Growth counts as the film's where it's near its composition, the precursor doesn't go on depositing with its residues, and no one foreign solid stays favoured, with over one atom a nm² of its foreign elements on the face, through all the doses (in unlimited growth, the precursor's) of the last cycle, or of most of the last ones where they swing. One usually is after some dose, so a real film may be impure. Growth doesn't count as self-limited where a longer dose of the precursor, or of a co-reactant with Al or Zn, was found to raise the deposit steeply, to several layers. All four functionals put every checked deposition from a halide, a carbonyl or RuO4 too far uphill, by about half of its enthalpy's mean size, so a lack of growth, or etching, may be false even where they agree. This model missed our pass mark against published processes (70% of each outcome right, and temperatures within 50 K, better than guessing their median and 75% in order). So did an earlier version, whose cases guided its changes. It ran at its own doses, on flat faces, and is fitted to no case, but wasn't built blind to any. Growth counted, self-limited or not, at any temperature that the paper tried, unless one foreign solid stayed favoured. The figures are rev-vdW-DF2's. Its new cases are too few for a pass. Of 6 processes that grew the metal, it grew it in 3, but all of those are just old cases with one more dose. In 6 that grew an oxide or a nitride, it grew no metal, but nothing else either. For 7 precursors, its temperatures of decomposition were a mean 219 K from the published ones (42% of the absolute temperature; +162 K with its sign), or 120 K (23%; +40 K) if their carbon can become graphite, against 85 K for guessing their median. Many of the published ones are only upper bounds, and one is disputed. On the old cases, which are no test of the changes, it grew the metal in 19 of the 24 that did (RPBE in 4, and rev-vdW-DF2 in 2 if every adsorbate crowds every other), and wrongly in 3 of the 11 that didn't. It was off by 78 K (16%; +58 K) in 18 lowest reported temperatures of growth, against 47 K for guessing, and by 267 K (50%; +255 K) in 8 of decomposition, or 126 K (24%; +37 K) with graphite, against 86 K. Temperatures outside 50 to 650 °C count as those ends, and without graphite 9 of the 15 precursors didn't decompose below 650 °C. Most of the processes that grew the metal burn the ligands of Ru, Rh or Ir, and none confirms the model's growth from a chloride, or of a silicide or an aluminide. The model also missed our pass mark on published processes for Co, Cu, Ni, Pt, W and four nitrides, with no silicide or aluminide among them. They were listed beforehand, but the model was then changed after runs on closely related cycles, and a few weren't calculated. In rev-vdW-DF2 it grew the metal in 13 of 15 that did (7 if every adsorbate crowds every other, and 4 in RPBE), though two of those were only a Cu precursor's own decomposition. The count stayed at 13 until more of nitrogen's steps were added, which made it 14, but that came after these results had been seen, so the gain is no test. It grew the metal in just 2 of 12 more that had been set aside as poorer tests. It grew a conducting nitride in 2 of 10 that did, and only from 450 °C. Of 28 that gave an oxide, another nitride or nothing, it wrongly grew the conductor in 11 (4 with that crowding), and nothing in 14. With O₂ or O₃ as the only co-reactant, all 12 processes of Co, Cu, Ni and W really gave oxides, but it gave the metal in 7. It was off by a mean 122 K (23% of the absolute temperature; +89 K with its sign) in 11 lowest reported temperatures of growth, most of all on the nitrides, against 79 K for guessing their median. In 11 temperatures of decomposition, many only bounds and none on Cu or Ni, it was off by 264 K (51%; +264 K), or 135 K (26%; +84 K) with graphite, against 66 K. Those figures count as 650 °C the 2 that didn't grow below that, and the 7 that didn't decompose (1 with graphite)."], "members": [{"member": "Rh(C2H4)2(acac)", "note": "None up to 923 K in RPBE. Perhaps lower in rev-vdW-DF2, r²SCAN+rVV10 and optB88-vdW. The precursor's carbon has no sink in the model's main runs, so any that stays shuts the face, and limits the growth by assumption. A lack of deposition by the precursor alone, or a window's upper end, is therefore no sign that it's stable. In the other limit, if its carbon can also become graphite with no barrier, which may be too easy, the precursor alone first goes on depositing at 175 °C in rev-vdW-DF2. Only bare C atoms and chains become graphite, so any other fragments can jam the face, and delay that by over 100 K.", "rev-vdW-DF2": 323.0, "r²SCAN+rVV10": 323.0, "optB88-vdW": 323.0}, {"member": "Rh(acac)(CO)2", "note": "Perhaps lower in rev-vdW-DF2, r²SCAN+rVV10, optB88-vdW and RPBE. The precursor's carbon has no sink in the model's main runs, so any that stays shuts the face, and limits the growth by assumption. A lack of deposition by the precursor alone, or a window's upper end, is therefore no sign that it's stable. In the other limit, if its carbon can also become graphite with no barrier, which may be too easy, the precursor alone first goes on depositing at 125 °C in rev-vdW-DF2. Only bare C atoms and chains become graphite, so any other fragments can jam the face, and delay that by over 100 K. Near or below the simulated amounts of C*, DFT's layers rebuild the face or react, so their saturation is unsure, and a real face may go on reacting.", "rev-vdW-DF2": 323.0, "r²SCAN+rVV10": 323.0, "optB88-vdW": 323.0, "RPBE": 323.0}, {"member": "Rh(acac)(cod)", "note": "None up to 923 K in RPBE. Perhaps lower in rev-vdW-DF2, r²SCAN+rVV10 and optB88-vdW. The precursor's carbon has no sink in the model's main runs, so any that stays shuts the face, and limits the growth by assumption. A lack of deposition by the precursor alone, or a window's upper end, is therefore no sign that it's stable. In the other limit, if its carbon can also become graphite with no barrier, which may be too easy, the precursor alone first goes on depositing at 275 °C in rev-vdW-DF2. Only bare C atoms and chains become graphite, so any other fragments can jam the face, and delay that by over 100 K. Near or below the simulated amounts of C*, DFT's layers rebuild the face or react, so their saturation is unsure, and a real face may go on reacting.", "rev-vdW-DF2": 323.0, "r²SCAN+rVV10": 323.0, "optB88-vdW": 323.0}, {"member": "Rh(acac)3", "note": "None up to 923 K in RPBE. Perhaps lower in rev-vdW-DF2, r²SCAN+rVV10 and optB88-vdW. The precursor's carbon has no sink in the model's main runs, so any that stays shuts the face, and limits the growth by assumption. A lack of deposition by the precursor alone, or a window's upper end, is therefore no sign that it's stable. In the other limit, if its carbon can also become graphite with no barrier, which may be too easy, the precursor alone first goes on depositing at 225 °C in rev-vdW-DF2. Only bare C atoms and chains become graphite, so any other fragments can jam the face, and delay that by over 100 K.", "rev-vdW-DF2": 323.0, "r²SCAN+rVV10": 323.0, "optB88-vdW": 323.0}, {"member": "Rh(hfac)(CO)2", "note": "Perhaps lower in rev-vdW-DF2, r²SCAN+rVV10, optB88-vdW and RPBE. The precursor's carbon has no sink in the model's main runs, so any that stays shuts the face, and limits the growth by assumption. A lack of deposition by the precursor alone, or a window's upper end, is therefore no sign that it's stable. In the other limit, if its carbon can also become graphite with no barrier, which may be too easy, the precursor alone still stops up to 650 °C in rev-vdW-DF2. Other residues, or fragments that don't reach bare C, can still shut the face, so that is no sign of stability either.", "rev-vdW-DF2": 323.0, "r²SCAN+rVV10": 323.0, "optB88-vdW": 323.0, "RPBE": 323.0}, {"member": "[RhCl(CO)2]2", "note": "None up to 923 K in rev-vdW-DF2, r²SCAN+rVV10, optB88-vdW and RPBE. The precursor's carbon has no sink in the model's main runs, so any that stays shuts the face, and limits the growth by assumption. A lack of deposition by the precursor alone, or a window's upper end, is therefore no sign that it's stable. In the other limit, if its carbon can also become graphite with no barrier, which may be too easy, the precursor alone first goes on depositing at 200 °C in rev-vdW-DF2. Only bare C atoms and chains become graphite, so any other fragments can jam the face, and delay that by over 100 K. RhCl3 (which is assumed to be as volatile as RhI3) leaves as fast as its vapour pressure in the model allows at 475 to 575 °C in rev-vdW-DF2; 550 to 650 °C in r²SCAN+rVV10; 525 to 650 °C in optB88-vdW. That rate is an upper bound, and the pressure can be several powers of ten off, so any etching, onset or end of growth there is unsure."}], "agreement": {"margin": 25.0, "all methods but RPBE": {"on_each_member's_sign": {"agree": 5, "disagree": 0}, "on_each_pair's_order": {"agree": 0, "disagree": 0, "too_close_to_tell": 10}}, "all methods": {"on_each_member's_sign": {"agree": 5, "disagree": 0}, "on_each_pair's_order": {"agree": 0, "disagree": 0, "too_close_to_tell": 10}}, "r²SCAN+rVV10 against rev-vdW-DF2": {"on_each_member's_sign": {"agree": 5, "disagree": 0}, "on_each_pair's_order": {"agree": 0, "disagree": 0, "too_close_to_tell": 10}, "mean_difference": 0.0, "mean_absolute_difference_as_percent_of_the_mean_size": 0.0, "mean_absolute_difference_in_changes_between_members_as_percent_of_their_mean_size": null}, "optB88-vdW against rev-vdW-DF2": {"on_each_member's_sign": {"agree": 5, "disagree": 0}, "on_each_pair's_order": {"agree": 0, "disagree": 0, "too_close_to_tell": 10}, "mean_difference": 0.0, "mean_absolute_difference_as_percent_of_the_mean_size": 0.0, "mean_absolute_difference_in_changes_between_members_as_percent_of_their_mean_size": null}, "RPBE against rev-vdW-DF2": {"on_each_member's_sign": {"agree": 2, "disagree": 0}, "on_each_pair's_order": {"agree": 0, "disagree": 0, "too_close_to_tell": 1}, "mean_difference": 0.0, "mean_absolute_difference_as_percent_of_the_mean_size": 0.0, "mean_absolute_difference_in_changes_between_members_as_percent_of_their_mean_size": null}}}, {"quantity": "the lowest temperature at which the precursor by itself goes on depositing if its carbon can also become graphite with no barrier, in K", "methods_and_checks": ["Our own mean-field simulations of thermal ALD on one face of the film, every 25 °C from 50 to 650 °C, with rate constants from plane-wave DFT: rev-vdW-DF2's structures and vibrations, and each functional's single points. Doses are 10 Pa of the precursor for 2 s and 100 Pa of each co-reactant for 10 s. optB88-vdW is close kin to rev-vdW-DF2, and RPBE has no dispersion, which can give a molecule a false barrier to landing. The model has only the film's own surface and buries free carbon only where a quantity says so, so it can miss the decomposition that ends a real window. It assumes that by-products never return, so that an uphill cycle can run, that a dose of Si or B limits itself, and that just one layer of a compound film can react in a cycle, and mixes freely. It also assumes that H and a co-reactant's own species don't crowd the precursor's, though in DFT's layers they do. Many windows rest on that, so a note gives rev-vdW-DF2's value with shared crowding where it differs. Each cycle has its own list of steps, whose choice can change a carbon-bearing precursor's growth hundreds of times, and decide whether there is any. A full layer can jam, since a step's products need their whole size in it, which can give a false lack of growth. Growth can be very sensitive to those sizes: making one residue 7% smaller cut one cycle's a hundredfold, and giving fragments that differ only in H their own sizes, in place of one, moved some onsets by over 200 K, in several functionals alike. Growth counts as the film's where it's near its composition, the precursor doesn't go on depositing with its residues, and no one foreign solid stays favoured, with over one atom a nm² of its foreign elements on the face, through all the doses (in unlimited growth, the precursor's) of the last cycle, or of most of the last ones where they swing. One usually is after some dose, so a real film may be impure. Growth doesn't count as self-limited where a longer dose of the precursor, or of a co-reactant with Al or Zn, was found to raise the deposit steeply, to several layers. All four functionals put every checked deposition from a halide, a carbonyl or RuO4 too far uphill, by about half of its enthalpy's mean size, so a lack of growth, or etching, may be false even where they agree. This model missed our pass mark against published processes (70% of each outcome right, and temperatures within 50 K, better than guessing their median and 75% in order). So did an earlier version, whose cases guided its changes. It ran at its own doses, on flat faces, and is fitted to no case, but wasn't built blind to any. Growth counted, self-limited or not, at any temperature that the paper tried, unless one foreign solid stayed favoured. The figures are rev-vdW-DF2's. Its new cases are too few for a pass. Of 6 processes that grew the metal, it grew it in 3, but all of those are just old cases with one more dose. In 6 that grew an oxide or a nitride, it grew no metal, but nothing else either. For 7 precursors, its temperatures of decomposition were a mean 219 K from the published ones (42% of the absolute temperature; +162 K with its sign), or 120 K (23%; +40 K) if their carbon can become graphite, against 85 K for guessing their median. Many of the published ones are only upper bounds, and one is disputed. On the old cases, which are no test of the changes, it grew the metal in 19 of the 24 that did (RPBE in 4, and rev-vdW-DF2 in 2 if every adsorbate crowds every other), and wrongly in 3 of the 11 that didn't. It was off by 78 K (16%; +58 K) in 18 lowest reported temperatures of growth, against 47 K for guessing, and by 267 K (50%; +255 K) in 8 of decomposition, or 126 K (24%; +37 K) with graphite, against 86 K. Temperatures outside 50 to 650 °C count as those ends, and without graphite 9 of the 15 precursors didn't decompose below 650 °C. Most of the processes that grew the metal burn the ligands of Ru, Rh or Ir, and none confirms the model's growth from a chloride, or of a silicide or an aluminide. The model also missed our pass mark on published processes for Co, Cu, Ni, Pt, W and four nitrides, with no silicide or aluminide among them. They were listed beforehand, but the model was then changed after runs on closely related cycles, and a few weren't calculated. In rev-vdW-DF2 it grew the metal in 13 of 15 that did (7 if every adsorbate crowds every other, and 4 in RPBE), though two of those were only a Cu precursor's own decomposition. The count stayed at 13 until more of nitrogen's steps were added, which made it 14, but that came after these results had been seen, so the gain is no test. It grew the metal in just 2 of 12 more that had been set aside as poorer tests. It grew a conducting nitride in 2 of 10 that did, and only from 450 °C. Of 28 that gave an oxide, another nitride or nothing, it wrongly grew the conductor in 11 (4 with that crowding), and nothing in 14. With O₂ or O₃ as the only co-reactant, all 12 processes of Co, Cu, Ni and W really gave oxides, but it gave the metal in 7. It was off by a mean 122 K (23% of the absolute temperature; +89 K with its sign) in 11 lowest reported temperatures of growth, most of all on the nitrides, against 79 K for guessing their median. In 11 temperatures of decomposition, many only bounds and none on Cu or Ni, it was off by 264 K (51%; +264 K), or 135 K (26%; +84 K) with graphite, against 66 K. Those figures count as 650 °C the 2 that didn't grow below that, and the 7 that didn't decompose (1 with graphite)."], "members": [{"member": "Rh(C2H4)2(acac)", "note": "No temperature can be given in RPBE. The precursor's carbon has no sink in the model's main runs, so any that stays shuts the face, and limits the growth by assumption. A lack of deposition by the precursor alone, or a window's upper end, is therefore no sign that it's stable. In the other limit, if its carbon can also become graphite with no barrier, which may be too easy, the precursor alone first goes on depositing at 175 °C in rev-vdW-DF2. Only bare C atoms and chains become graphite, so any other fragments can jam the face, and delay that by over 100 K.", "rev-vdW-DF2": 448.0, "r²SCAN+rVV10": 473.0, "optB88-vdW": 423.0}, {"member": "Rh(acac)(CO)2", "note": "The precursor's carbon has no sink in the model's main runs, so any that stays shuts the face, and limits the growth by assumption. A lack of deposition by the precursor alone, or a window's upper end, is therefore no sign that it's stable. In the other limit, if its carbon can also become graphite with no barrier, which may be too easy, the precursor alone first goes on depositing at 125 °C in rev-vdW-DF2. Only bare C atoms and chains become graphite, so any other fragments can jam the face, and delay that by over 100 K. Near or below the simulated amounts of C*, DFT's layers rebuild the face or react, so their saturation is unsure, and a real face may go on reacting.", "rev-vdW-DF2": 398.0, "r²SCAN+rVV10": 448.0, "optB88-vdW": 448.0, "RPBE": 398.0}, {"member": "Rh(acac)(cod)", "note": "No temperature can be given in RPBE. The precursor's carbon has no sink in the model's main runs, so any that stays shuts the face, and limits the growth by assumption. A lack of deposition by the precursor alone, or a window's upper end, is therefore no sign that it's stable. In the other limit, if its carbon can also become graphite with no barrier, which may be too easy, the precursor alone first goes on depositing at 275 °C in rev-vdW-DF2. Only bare C atoms and chains become graphite, so any other fragments can jam the face, and delay that by over 100 K. Near or below the simulated amounts of C*, DFT's layers rebuild the face or react, so their saturation is unsure, and a real face may go on reacting.", "rev-vdW-DF2": 548.0, "r²SCAN+rVV10": 598.0, "optB88-vdW": 548.0}, {"member": "Rh(acac)3", "note": "No temperature can be given in RPBE. The precursor's carbon has no sink in the model's main runs, so any that stays shuts the face, and limits the growth by assumption. A lack of deposition by the precursor alone, or a window's upper end, is therefore no sign that it's stable. In the other limit, if its carbon can also become graphite with no barrier, which may be too easy, the precursor alone first goes on depositing at 225 °C in rev-vdW-DF2. Only bare C atoms and chains become graphite, so any other fragments can jam the face, and delay that by over 100 K.", "rev-vdW-DF2": 498.0, "r²SCAN+rVV10": 523.0, "optB88-vdW": 473.0}, {"member": "Rh(hfac)(CO)2", "note": "No temperature can be given in rev-vdW-DF2, r²SCAN+rVV10, optB88-vdW and RPBE. The precursor's carbon has no sink in the model's main runs, so any that stays shuts the face, and limits the growth by assumption. A lack of deposition by the precursor alone, or a window's upper end, is therefore no sign that it's stable. In the other limit, if its carbon can also become graphite with no barrier, which may be too easy, the precursor alone still stops up to 650 °C in rev-vdW-DF2. Other residues, or fragments that don't reach bare C, can still shut the face, so that is no sign of stability either."}, {"member": "[RhCl(CO)2]2", "note": "The precursor's carbon has no sink in the model's main runs, so any that stays shuts the face, and limits the growth by assumption. A lack of deposition by the precursor alone, or a window's upper end, is therefore no sign that it's stable. In the other limit, if its carbon can also become graphite with no barrier, which may be too easy, the precursor alone first goes on depositing at 200 °C in rev-vdW-DF2. Only bare C atoms and chains become graphite, so any other fragments can jam the face, and delay that by over 100 K. RhCl3 (which is assumed to be as volatile as RhI3) leaves as fast as its vapour pressure in the model allows at 475 to 575 °C in rev-vdW-DF2; 550 to 650 °C in r²SCAN+rVV10; 525 to 650 °C in optB88-vdW. That rate is an upper bound, and the pressure can be several powers of ten off, so any etching, onset or end of growth there is unsure.", "rev-vdW-DF2": 473.0, "r²SCAN+rVV10": 548.0, "optB88-vdW": 473.0, "RPBE": 448.0}], "agreement": {"margin": 25.0, "all methods but RPBE": {"on_each_member's_sign": {"agree": 5, "disagree": 0}, "on_each_pair's_order": {"agree": 5, "disagree": 0, "too_close_to_tell": 5}}, "all methods": {"on_each_member's_sign": {"agree": 5, "disagree": 0}, "on_each_pair's_order": {"agree": 5, "disagree": 0, "too_close_to_tell": 5}}, "r²SCAN+rVV10 against rev-vdW-DF2": {"on_each_member's_sign": {"agree": 5, "disagree": 0}, "on_each_pair's_order": {"agree": 7, "disagree": 0, "too_close_to_tell": 3}, "mean_difference": 45.0, "mean_absolute_difference_as_percent_of_the_mean_size": 9.5, "mean_absolute_difference_in_changes_between_members_as_percent_of_their_mean_size": 35.7}, "optB88-vdW against rev-vdW-DF2": {"on_each_member's_sign": {"agree": 5, "disagree": 0}, "on_each_pair's_order": {"agree": 5, "disagree": 0, "too_close_to_tell": 5}, "mean_difference": 0.0, "mean_absolute_difference_as_percent_of_the_mean_size": 4.2, "mean_absolute_difference_in_changes_between_members_as_percent_of_their_mean_size": 50.0}, "RPBE against rev-vdW-DF2": {"on_each_member's_sign": {"agree": 2, "disagree": 0}, "on_each_pair's_order": {"agree": 1, "disagree": 0}, "mean_difference": -12.5, "mean_absolute_difference_as_percent_of_the_mean_size": 2.9, "mean_absolute_difference_in_changes_between_members_as_percent_of_their_mean_size": 33.3}}}, {"quantity": "the width of the film's window of self-limited growth up to 400 °C, in K (25 for each temperature in it)", "methods_and_checks": ["Our own mean-field simulations of thermal ALD on one face of the film, every 25 °C from 50 to 650 °C, with rate constants from plane-wave DFT: rev-vdW-DF2's structures and vibrations, and each functional's single points. Doses are 10 Pa of the precursor for 2 s and 100 Pa of each co-reactant for 10 s. optB88-vdW is close kin to rev-vdW-DF2, and RPBE has no dispersion, which can give a molecule a false barrier to landing. The model has only the film's own surface and buries free carbon only where a quantity says so, so it can miss the decomposition that ends a real window. It assumes that by-products never return, so that an uphill cycle can run, that a dose of Si or B limits itself, and that just one layer of a compound film can react in a cycle, and mixes freely. It also assumes that H and a co-reactant's own species don't crowd the precursor's, though in DFT's layers they do. Many windows rest on that, so a note gives rev-vdW-DF2's value with shared crowding where it differs. Each cycle has its own list of steps, whose choice can change a carbon-bearing precursor's growth hundreds of times, and decide whether there is any. A full layer can jam, since a step's products need their whole size in it, which can give a false lack of growth. Growth can be very sensitive to those sizes: making one residue 7% smaller cut one cycle's a hundredfold, and giving fragments that differ only in H their own sizes, in place of one, moved some onsets by over 200 K, in several functionals alike. Growth counts as the film's where it's near its composition, the precursor doesn't go on depositing with its residues, and no one foreign solid stays favoured, with over one atom a nm² of its foreign elements on the face, through all the doses (in unlimited growth, the precursor's) of the last cycle, or of most of the last ones where they swing. One usually is after some dose, so a real film may be impure. Growth doesn't count as self-limited where a longer dose of the precursor, or of a co-reactant with Al or Zn, was found to raise the deposit steeply, to several layers. All four functionals put every checked deposition from a halide, a carbonyl or RuO4 too far uphill, by about half of its enthalpy's mean size, so a lack of growth, or etching, may be false even where they agree. This model missed our pass mark against published processes (70% of each outcome right, and temperatures within 50 K, better than guessing their median and 75% in order). So did an earlier version, whose cases guided its changes. It ran at its own doses, on flat faces, and is fitted to no case, but wasn't built blind to any. Growth counted, self-limited or not, at any temperature that the paper tried, unless one foreign solid stayed favoured. The figures are rev-vdW-DF2's. Its new cases are too few for a pass. Of 6 processes that grew the metal, it grew it in 3, but all of those are just old cases with one more dose. In 6 that grew an oxide or a nitride, it grew no metal, but nothing else either. For 7 precursors, its temperatures of decomposition were a mean 219 K from the published ones (42% of the absolute temperature; +162 K with its sign), or 120 K (23%; +40 K) if their carbon can become graphite, against 85 K for guessing their median. Many of the published ones are only upper bounds, and one is disputed. On the old cases, which are no test of the changes, it grew the metal in 19 of the 24 that did (RPBE in 4, and rev-vdW-DF2 in 2 if every adsorbate crowds every other), and wrongly in 3 of the 11 that didn't. It was off by 78 K (16%; +58 K) in 18 lowest reported temperatures of growth, against 47 K for guessing, and by 267 K (50%; +255 K) in 8 of decomposition, or 126 K (24%; +37 K) with graphite, against 86 K. Temperatures outside 50 to 650 °C count as those ends, and without graphite 9 of the 15 precursors didn't decompose below 650 °C. Most of the processes that grew the metal burn the ligands of Ru, Rh or Ir, and none confirms the model's growth from a chloride, or of a silicide or an aluminide. The model also missed our pass mark on published processes for Co, Cu, Ni, Pt, W and four nitrides, with no silicide or aluminide among them. They were listed beforehand, but the model was then changed after runs on closely related cycles, and a few weren't calculated. In rev-vdW-DF2 it grew the metal in 13 of 15 that did (7 if every adsorbate crowds every other, and 4 in RPBE), though two of those were only a Cu precursor's own decomposition. The count stayed at 13 until more of nitrogen's steps were added, which made it 14, but that came after these results had been seen, so the gain is no test. It grew the metal in just 2 of 12 more that had been set aside as poorer tests. It grew a conducting nitride in 2 of 10 that did, and only from 450 °C. Of 28 that gave an oxide, another nitride or nothing, it wrongly grew the conductor in 11 (4 with that crowding), and nothing in 14. With O₂ or O₃ as the only co-reactant, all 12 processes of Co, Cu, Ni and W really gave oxides, but it gave the metal in 7. It was off by a mean 122 K (23% of the absolute temperature; +89 K with its sign) in 11 lowest reported temperatures of growth, most of all on the nitrides, against 79 K for guessing their median. In 11 temperatures of decomposition, many only bounds and none on Cu or Ni, it was off by 264 K (51%; +264 K), or 135 K (26%; +84 K) with graphite, against 66 K. Those figures count as 650 °C the 2 that didn't grow below that, and the 7 that didn't decompose (1 with graphite)."], "members": [{"member": "Rh(C2H4)2(acac)", "note": "The precursor's carbon has no sink in the model's main runs, so any that stays shuts the face, and limits the growth by assumption. A lack of deposition by the precursor alone, or a window's upper end, is therefore no sign that it's stable. In the other limit, if its carbon can also become graphite with no barrier, which may be too easy, the precursor alone first goes on depositing at 175 °C in rev-vdW-DF2. Only bare C atoms and chains become graphite, so any other fragments can jam the face, and delay that by over 100 K. Near or below the simulated amounts of B*, DFT's layers rebuild the face or react, so their saturation is unsure, and a real face may go on reacting.", "rev-vdW-DF2": 0.0, "r²SCAN+rVV10": 0.0, "optB88-vdW": 0.0, "RPBE": 0.0}, {"member": "Rh(acac)(CO)2", "note": "The precursor's carbon has no sink in the model's main runs, so any that stays shuts the face, and limits the growth by assumption. A lack of deposition by the precursor alone, or a window's upper end, is therefore no sign that it's stable. In the other limit, if its carbon can also become graphite with no barrier, which may be too easy, the precursor alone first goes on depositing at 125 °C in rev-vdW-DF2. Only bare C atoms and chains become graphite, so any other fragments can jam the face, and delay that by over 100 K. Near or below the simulated amounts of B* and C*, DFT's layers rebuild the face or react, so their saturation is unsure, and a real face may go on reacting.", "rev-vdW-DF2": 0.0, "r²SCAN+rVV10": 0.0, "optB88-vdW": 0.0, "RPBE": 0.0}, {"member": "Rh(acac)(cod)", "note": "The precursor's carbon has no sink in the model's main runs, so any that stays shuts the face, and limits the growth by assumption. A lack of deposition by the precursor alone, or a window's upper end, is therefore no sign that it's stable. In the other limit, if its carbon can also become graphite with no barrier, which may be too easy, the precursor alone first goes on depositing at 275 °C in rev-vdW-DF2. Only bare C atoms and chains become graphite, so any other fragments can jam the face, and delay that by over 100 K. Near or below the simulated amounts of B* and C*, DFT's layers rebuild the face or react, so their saturation is unsure, and a real face may go on reacting.", "rev-vdW-DF2": 0.0, "r²SCAN+rVV10": 0.0, "optB88-vdW": 0.0, "RPBE": 0.0}, {"member": "Rh(acac)3", "note": "The precursor's carbon has no sink in the model's main runs, so any that stays shuts the face, and limits the growth by assumption. A lack of deposition by the precursor alone, or a window's upper end, is therefore no sign that it's stable. In the other limit, if its carbon can also become graphite with no barrier, which may be too easy, the precursor alone first goes on depositing at 225 °C in rev-vdW-DF2. Only bare C atoms and chains become graphite, so any other fragments can jam the face, and delay that by over 100 K. Near or below the simulated amounts of B*, DFT's layers rebuild the face or react, so their saturation is unsure, and a real face may go on reacting.", "rev-vdW-DF2": 0.0, "r²SCAN+rVV10": 0.0, "optB88-vdW": 0.0, "RPBE": 0.0}, {"member": "Rh(hfac)(CO)2", "note": "The precursor's carbon has no sink in the model's main runs, so any that stays shuts the face, and limits the growth by assumption. A lack of deposition by the precursor alone, or a window's upper end, is therefore no sign that it's stable. In the other limit, if its carbon can also become graphite with no barrier, which may be too easy, the precursor alone still stops up to 650 °C in rev-vdW-DF2. Other residues, or fragments that don't reach bare C, can still shut the face, so that is no sign of stability either. Near or below the simulated amounts of B*, DFT's layers rebuild the face or react, so their saturation is unsure, and a real face may go on reacting.", "rev-vdW-DF2": 0.0, "r²SCAN+rVV10": 0.0, "optB88-vdW": 0.0, "RPBE": 0.0}, {"member": "[RhCl(CO)2]2", "note": "With shared crowding, 0 K. At 100 °C rev-vdW-DF2 favours solid RhB after B2H6, by 0.70 eV an atom. The model keeps such atoms on top, for another dose to remove, so a real film may be less pure, or that solid. The precursor's carbon has no sink in the model's main runs, so any that stays shuts the face, and limits the growth by assumption. A lack of deposition by the precursor alone, or a window's upper end, is therefore no sign that it's stable. In the other limit, if its carbon can also become graphite with no barrier, which may be too easy, the precursor alone first goes on depositing at 200 °C in rev-vdW-DF2. Only bare C atoms and chains become graphite, so any other fragments can jam the face, and delay that by over 100 K. RhCl3 (which is assumed to be as volatile as RhI3) leaves as fast as its vapour pressure in the model allows at 475 to 575 °C in rev-vdW-DF2; 550 to 650 °C in r²SCAN+rVV10; 525 to 650 °C in optB88-vdW. That rate is an upper bound, and the pressure can be several powers of ten off, so any etching, onset or end of growth there is unsure. At 125 to 200 °C in rev-vdW-DF2; 150 to 275 °C in r²SCAN+rVV10; 125 to 200 °C in optB88-vdW; 100 to 175 °C in RPBE growth counts as unlimited only because it's over 30 atoms a nm². It may be saturated, since one layer of Si or B can reduce about 70. Near or below the simulated amounts of B*, DFT's layers rebuild the face or react, so their saturation is unsure, and a real face may go on reacting.", "rev-vdW-DF2": 25.0, "r²SCAN+rVV10": 0.0, "optB88-vdW": 25.0, "RPBE": 50.0}, {"member": "[RhCl(PF3)2]2", "note": "With shared crowding, 0 K. At 100 °C rev-vdW-DF2 favours solid RhB after B2H6, by 0.66 eV an atom. The model keeps such atoms on top, for another dose to remove, so a real film may be less pure, or that solid. At 125 to 375 °C in rev-vdW-DF2; 150 to 400 °C in r²SCAN+rVV10; 75 to 375 °C in optB88-vdW; 125 to 350 °C in RPBE growth counts as unlimited only because it's over 30 atoms a nm². It may be saturated, since one layer of Si or B can reduce about 70. Near or below the simulated amounts of B*, DFT's layers rebuild the face or react, so their saturation is unsure, and a real face may go on reacting.", "rev-vdW-DF2": 50.0, "r²SCAN+rVV10": 25.0, "optB88-vdW": 25.0, "RPBE": 25.0}], "agreement": {"margin": 25.0, "all methods but RPBE": {"on_each_member's_sign": {"agree": 0, "disagree": 0, "too_close_to_tell": 7}, "on_each_pair's_order": {"agree": 0, "disagree": 0, "too_close_to_tell": 21}}, "all methods": {"on_each_member's_sign": {"agree": 0, "disagree": 0, "too_close_to_tell": 7}, "on_each_pair's_order": {"agree": 0, "disagree": 0, "too_close_to_tell": 21}}, "r²SCAN+rVV10 against rev-vdW-DF2": {"on_each_member's_sign": {"agree": 0, "disagree": 0, "too_close_to_tell": 7}, "on_each_pair's_order": {"agree": 0, "disagree": 0, "too_close_to_tell": 21}, "mean_difference": -7.14, "mean_absolute_difference_as_percent_of_the_mean_size": null, "mean_absolute_difference_in_changes_between_members_as_percent_of_their_mean_size": null}, "optB88-vdW against rev-vdW-DF2": {"on_each_member's_sign": {"agree": 0, "disagree": 0, "too_close_to_tell": 7}, "on_each_pair's_order": {"agree": 0, "disagree": 0, "too_close_to_tell": 21}, "mean_difference": -3.57, "mean_absolute_difference_as_percent_of_the_mean_size": null, "mean_absolute_difference_in_changes_between_members_as_percent_of_their_mean_size": null}, "RPBE against rev-vdW-DF2": {"on_each_member's_sign": {"agree": 0, "disagree": 0, "too_close_to_tell": 7}, "on_each_pair's_order": {"agree": 0, "disagree": 0, "too_close_to_tell": 21}, "mean_difference": 0.0, "mean_absolute_difference_as_percent_of_the_mean_size": null, "mean_absolute_difference_in_changes_between_members_as_percent_of_their_mean_size": null}}}]}